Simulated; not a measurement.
{"material": "P6₃mc CdS(10-10) on P-3m1 CaZn₂P₂(0001)", "family": "junctions of semiconductors and insulators", "design": {"substrate": "CaZn2P2", "film": "CdS", "fit": 1}, "method": "One abrupt interface between two stoichiometric slabs in vacuum, at 0 K, with the film strained to the substrate. Each crystal was relaxed beforehand in r²SCAN+rVV10 in VASP. The learned potential PET-MAD ranked its faces and endings, and with D3 chose the arrangement, and but for a ferromagnet set the film's thinning and inner displacements and each slab's far face, which DFT holds as they are. r²SCAN+rVV10 in our DFT code (PAW, 480 eV, dipole correction) relaxed up to 6 Å on each side of the interface, and the same atoms of each slab alone, for up to three pairs of endings. The values are those of the pair with the highest work of separation less what its two cuts cost in the potential. Band edges are those of the unstrained bulk crystals in HSE06, plus any spin–orbit shift from r²SCAN in VASP, lined up by the atoms' potentials in each slab's middle, and followed to the interface along any field there.", "check_against_measurements": {"summary": "The valence offsets were compared with published measurements on 103 pairs, whatever face was measured, and the conduction offsets on 40, many of them derived from measured gaps. They were 0.91 and 0.93 eV off (root mean square). Half of the valence offsets were within 0.38 eV, but 19 missed by over 1 eV, and the worst by 3.9 eV. Sorted afterwards, those with a face that is said to be made neutral by a partly filled plane, or with a warning of a field, did no better than predicting no change, and those with a gap of over 6 eV were about 1.2 eV off. The work and the dipole are unchecked. About a fifth of the library was added after this comparison: most of its magnets, ordered alloys and semimetals, every crystal of over 24 atoms, and those with Pr, Nd or a noble gas.", "properties": {"valence offset": {"bar": "missed, with a mean error in a change of 0.92 eV, against a bar of 0.35 and 1.76 for predicting no change", "least_change_taken_as_resolved": "0.95 eV"}, "conduction offset": {"bar": "missed, with a mean error in a change of 0.70 eV, against a bar of 0.35 and 1.42 for predicting no change", "least_change_taken_as_resolved": "0.95 eV"}}}, "warnings": ["Nothing tests whether the two crystals would react, or whether this interface could be grown. Other faces, endings or oxygen contents can give very different values."], "substrate": {"formula": "CaZn2P2", "space_group": "P-3m1", "lattice_lengths_A": [4.004, 4.004, 6.79], "face": "(0001)", "cells_in_the_ending": 1, "outer_planes_before_relaxing": "Zn, P at 0.7 Å, Ca at 2.5 Å", "hse06_gap_eV": 1.5, "spin_orbit_coupling_included": true, "bare_ionisation_energy_eV": 4.85, "bare_electron_affinity_eV": 3.35}, "film": {"formula": "CdS", "space_group": "P6_3mc", "lattice_lengths_A": [4.149, 4.149, 6.761], "face": "(10-10)", "cells_in_the_ending": 1, "outer_planes_before_relaxing": "CdS, CdS at 1.2 Å", "hse06_gap_eV": 2.19, "spin_orbit_coupling_included": true, "bare_ionisation_energy_eV": 6.76, "bare_electron_affinity_eV": 4.57}, "fit": "1 cell of CdS(10-10) on 2 of CaZn₂P₂(0001), with [1-210] along [11-20], in 27.8 Å² and 64 atoms; the film is strained by +2.6% and −3.5% in the plane and +0.9% along its normal", "values": {"valence_offset_eV": -1.16, "conduction_offset_eV": -0.46, "work_of_separation_J_per_m2": 0.93, "shortest_distance_across_A": 2.32, "interface_dipole_eV": 0.75, "alignment": "staggered (type II), with the lower conduction edge in CdS and the higher valence edge in CaZn₂P₂"}, "standard_errors": {}, "definitions": {"valence_offset_eV": "The film's valence edge less the substrate's.", "conduction_offset_eV": "The film's conduction edge less the substrate's.", "work_of_separation_J_per_m2": "The energy to part the interface into two relaxed slabs, with the film still strained.", "shortest_distance_across_A": "The shortest distance between an atom of the substrate and one of the film.", "interface_dipole_eV": "How far joining raises the film's levels against the substrate's, from where a common vacuum level puts them."}, "search": ["the learned potential PET-MAD, with D3's dispersion, relaxed 32 placings, and has a work of separation of 1.01 J/m² for this one", "CaZn₂P₂ ends, before relaxing and in one cell of its face, in Zn, P at 0.7 Å, Ca at 2.5 Å", "CdS ends, before relaxing and in one cell of its face, in CdS, CdS at 1.2 Å"], "other_endings": [], "bonding": "shortest distance across 2.32 Å (S–Zn, the film's atom first); contacts within 1.17 times their covalent radii and 0.7 Å of both atoms' shortest: S–Zn 3.6 per nm² at 2.32 Å, Cd–P 3.6 per nm² at 2.66 Å", "structure": {"cell_A": [[4.004, 0.0, 0.0], [0.0, 6.935, 0.0], [0.0, 0.0, 60.48]], "symbols": "Zn P Ca P Zn Zn P Ca P Zn Zn P Ca P Zn Zn P Ca P Zn Zn P Ca P Zn Zn P Ca P Zn Zn P Ca P Zn Zn P Ca P Zn Cd S Cd S Cd S Cd S Cd S Cd S Cd S Cd S Cd S Cd S Cd S Cd S", "substrate_atoms": 40, "positions_from_the_learned_potential_A": [[2.0, 1.16, 6.87], [4.0, 2.31, 7.22], [4.0, 6.93, 9.13], [2.0, 1.16, 10.9], [0.0, 2.31, 11.6], [2.0, 1.16, 13.41], [0.0, 2.31, 14.11], [0.0, 0.0, 15.9], [2.0, 1.16, 17.69], [0.0, 2.31, 18.39], [2.0, 1.16, 20.2], [0.0, 2.31, 20.9], [0.0, 0.0, 22.69], [2.0, 1.16, 24.48], [0.0, 2.31, 25.18], [2.0, 1.16, 26.99], [4.0, 2.3, 27.69], [0.0, 6.89, 29.5], [2.0, 1.15, 31.4], [4.0, 2.37, 31.67], [4.0, 4.62, 6.87], [2.0, 5.78, 7.22], [2.0, 3.47, 9.13], [4.0, 4.62, 10.9], [2.0, 5.78, 11.6], [4.0, 4.62, 13.41], [2.0, 5.78, 14.11], [2.0, 3.47, 15.9], [4.0, 4.62, 17.69], [2.0, 5.78, 18.39], [4.0, 4.62, 20.2], [2.0, 5.78, 20.9], [2.0, 3.47, 22.69], [4.0, 4.62, 24.48], [2.0, 5.78, 25.18], [4.0, 4.62, 26.99], [2.0, 5.79, 27.68], [2.0, 3.5, 29.44], [0.0, 4.62, 31.17], [2.0, 5.62, 31.98], [2.01, 4.29, 52.83], [2.01, 2.03, 53.61], [0.01, 1.29, 52.32], [0.0, 5.63, 52.16], [0.0, 4.75, 49.75], [0.01, 2.21, 49.89], [2.01, 1.35, 48.59], [2.01, 5.72, 48.57], [2.01, 4.82, 46.2], [2.01, 2.25, 46.22], [0.01, 1.35, 44.97], [0.01, 5.72, 44.94], [0.0, 4.82, 42.58], [0.01, 2.25, 42.6], [2.01, 1.35, 41.34], [2.01, 5.72, 41.32], [2.01, 4.82, 38.95], [2.01, 2.25, 38.97], [0.01, 1.35, 37.71], [0.0, 5.74, 37.74], [0.0, 4.8, 35.4], [4.0, 2.27, 35.3], [2.0, 1.36, 34.06], [2.0, 5.76, 34.28]], "relaxed_positions_A": [[2.0, 1.16, 6.87], [4.0, 2.31, 7.22], [4.0, 6.93, 9.13], [2.0, 1.16, 10.9], [0.0, 2.31, 11.6], [2.0, 1.16, 13.41], [0.0, 2.31, 14.11], [0.0, 0.0, 15.9], [2.0, 1.16, 17.69], [0.0, 2.31, 18.39], [2.0, 1.16, 20.2], [0.0, 2.31, 20.9], [0.0, 0.0, 22.69], [2.0, 1.16, 24.48], [0.0, 2.31, 25.18], [2.0, 1.16, 26.99], [4.0, 2.3, 27.7], [0.0, 6.9, 29.5], [2.0, 1.15, 31.43], [4.0, 2.38, 31.67], [4.0, 4.62, 6.87], [2.0, 5.78, 7.22], [2.0, 3.47, 9.13], [4.0, 4.62, 10.9], [2.0, 5.78, 11.6], [4.0, 4.62, 13.41], [2.0, 5.78, 14.11], [2.0, 3.47, 15.9], [4.0, 4.62, 17.69], [2.0, 5.78, 18.39], [4.0, 4.62, 20.2], [2.0, 5.78, 20.9], [2.0, 3.47, 22.69], [4.0, 4.62, 24.48], [2.0, 5.78, 25.18], [4.0, 4.62, 26.99], [2.0, 5.79, 27.69], [2.0, 3.51, 29.43], [0.0, 4.62, 31.2], [2.0, 5.62, 31.99], [2.0, 4.28, 52.84], [2.01, 2.01, 53.63], [0.01, 1.27, 52.33], [0.0, 5.61, 52.17], [0.0, 4.74, 49.76], [0.0, 2.19, 49.9], [2.01, 1.34, 48.6], [2.01, 5.71, 48.58], [2.0, 4.8, 46.21], [2.01, 2.24, 46.24], [0.0, 1.34, 44.98], [0.0, 5.71, 44.96], [0.0, 4.8, 42.59], [0.0, 2.24, 42.61], [2.01, 1.34, 41.35], [2.01, 5.71, 41.33], [2.0, 4.8, 38.96], [2.01, 2.24, 38.98], [0.0, 1.33, 37.71], [0.0, 5.73, 37.76], [0.0, 4.79, 35.41], [4.0, 2.26, 35.32], [2.0, 1.35, 34.08], [2.0, 5.76, 34.31]], "largest_force_eV_per_A": 0.04}, "run_times": ["structure search with the learned potential PET-MAD and D3 (64 atoms): 92 s on 16 vCPUs (AMD EPYC).", "r²SCAN+rVV10 potentials and edges of a bulk crystal in our DFT code, 2 runs (4 to 5 atoms): 5 to 6 s each on 16 vCPUs (AMD EPYC, Intel Xeon).", "HSE06 band edges of a bulk crystal in our DFT code, 2 runs (4 to 5 atoms): 8 to 23 s each on 16 vCPUs (AMD EPYC, Intel Xeon).", "r²SCAN+rVV10 relaxation of a slab in our DFT code, 3 runs (24 to 64 atoms): 17 to 71 s each on 16 vCPUs (AMD EPYC, Intel Xeon).", "r²SCAN+rVV10 single point of a slab in our DFT code, 3 runs (24 to 64 atoms): 14 to 75 s each on 16 vCPUs (AMD EPYC)."]}